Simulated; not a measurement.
{"series": "Pairs of a vacancy of Hf with a defect on a site of Hf in zircon-type HfSiO4, at the charge 0", "what_changes": "the partner", "about": "These values are gathered from the members' own records, and the series may have further members that aren't given here. A pair of members is compared in the methods that have both. The methods disagree on it if two put it in opposite orders, each by more than any stated margin, and it's otherwise too close to tell if one is within that margin. Signs are counted likewise. A percentage is null where the mean size is within the margin. Agreement between methods doesn't show that they're right.", "quantities": [{"quantity": "the relaxation volume, in Å³", "methods_and_checks": ["Plane-wave PAW DFT, from supercells' stresses, with each method on its own lattice. Against measurements, and as a share of their mean size, HSE06 missed the volumes of 12 dopants in Si, Ge, GaAs and diamond by 20% on average, the pressure shifts of 16 levels in Si, Ge, GaAs and InP by 19%, and the traceless dipoles of 6 defects in Si and diamond by 26%, with every clear sign right. Most of those levels' shifts are largely the band's own. No other host was checked, and so no oxide or nitride."], "members": [{"member": "Si on a site of Hf", "HSE06": 6.0, "DD-r²SCAN": 4.4, "r²SCAN": 4.1}, {"member": "Ti on a site of Hf", "HSE06": -2.7, "DD-r²SCAN": -4.5, "r²SCAN": -3.9}], "agreement": {"margin": 0.7, "all methods": {"on_each_member's_sign": {"agree": 2, "disagree": 0}, "on_each_pair's_order": {"agree": 1, "disagree": 0}}, "DD-r²SCAN against HSE06": {"on_each_member's_sign": {"agree": 2, "disagree": 0}, "on_each_pair's_order": {"agree": 1, "disagree": 0}, "mean_difference": -1.7, "mean_absolute_difference_as_percent_of_the_mean_size": 39.1, "mean_absolute_difference_in_changes_between_members_as_percent_of_their_mean_size": 2.3}, "r²SCAN against HSE06": {"on_each_member's_sign": {"agree": 2, "disagree": 0}, "on_each_pair's_order": {"agree": 1, "disagree": 0}, "mean_difference": -1.55, "mean_absolute_difference_as_percent_of_the_mean_size": 35.6, "mean_absolute_difference_in_changes_between_members_as_percent_of_their_mean_size": 8.0}}}]}